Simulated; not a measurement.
{"material": "R-3m NaTmS₂(0001) on P2₁/m In₆S₇(101)", "family": "junctions of semiconductors and insulators", "design": {"substrate": "In6S7", "film": "NaTmS2", "fit": 1}, "method": "One abrupt interface between two stoichiometric slabs in vacuum, at 0 K, with the film strained to the substrate. Indices are on the axes of each space group's standard setting. Each crystal was relaxed beforehand in r²SCAN+rVV10 in VASP. The learned potential PET-MAD ranked its faces and endings, and with D3 chose the arrangement, and but for magnetic metals and some other magnets set the film's thinning and inner displacements and each slab's far face, which DFT holds as they are. r²SCAN+rVV10 in our DFT code (PAW, 480 eV, dipole correction) relaxed up to 6 Å on each side of the interface, and the same atoms of each slab alone, for up to three pairs of endings. The values are those of the pair with the highest work of separation less the cost of its two cuts, which is the potential's less what the bare slabs gain in DFT. Band edges are those of the unstrained bulk crystals in HSE06, plus any spin–orbit shift from r²SCAN in VASP, lined up by the atoms' potentials in each slab's middle, and followed to the interface along any field there.", "check_against_measurements": {"summary": "The valence offsets were compared with published measurements on 103 pairs, whatever face was measured, and the conduction offsets on 40, many of them derived from measured gaps. They were 0.91 and 0.93 eV off (root mean square). Half of the valence offsets were within 0.38 eV, but 19 missed by over 1 eV, and the worst by 3.9 eV. Sorted afterwards, those with a face that is said to be made neutral by a partly filled plane, or with a warning of a field, did no better than predicting no change, and those with a gap of over 6 eV were about 1.2 eV off. The work and the dipole are unchecked. About a fifth of the library was added after this comparison: most of its magnets, ordered alloys and semimetals, every crystal of over 24 atoms, and those with Pr, Nd or a noble gas.", "properties": {"valence offset": {"bar": "missed, with a mean error in a change of 0.92 eV, against a bar of 0.35 and 1.76 for predicting no change", "least_change_taken_as_resolved": "0.95 eV"}, "conduction offset": {"bar": "missed, with a mean error in a change of 0.70 eV, against a bar of 0.35 and 1.42 for predicting no change", "least_change_taken_as_resolved": "0.95 eV"}}}, "known_limit": "Where our DFT code holds a lanthanide's 4f shell in the core, it uses pslibrary's PAW files with an added f projector. That projector was set by agreement with VASP, so a repeat in VASP isn't wholly independent.", "warnings": ["The 4f electrons of Tm are held in the core, as for a trivalent atom, by pslibrary's PAW files with an added f projector that was set by agreement with VASP.", "Only those faces of In₆S₇ that have small cells were tried, so it may have one of lower energy.", "Nothing tests how far the two crystals would react in time, or whether this interface could be grown. Other faces, endings or oxygen contents can give very different values."], "caution": "Some of these results are doubtful; see the notes after them.", "substrate": {"formula": "In6S7", "space_group": "P2_1/m", "lattice_lengths_A": [9.13, 3.886, 17.212], "face": "(101)", "cells_in_the_ending": 1, "outer_planes_before_relaxing": "InS, S₂ at 1.0 Å, In₂ at 1.4 Å, In at 1.8 Å (the cut goes through a plane of In₂S₂, and leaves it partly filled, with InS)", "on_the_relaxed_bare_face": "each element's outermost atom lies at a depth of 0.0 Å for S and 0.6 Å for In", "hse06_gap_eV": 0.71, "r2scan_rvv10_gap_without_spin_orbit_coupling_eV": 0.34, "spin_orbit_coupling_included": true, "bare_ionisation_energy_eV": 5.18, "bare_electron_affinity_eV": 4.47}, "film": {"formula": "NaTmS2", "space_group": "R-3m", "lattice_lengths_A": [3.896, 3.896, 19.649], "face": "(0001)", "cells_in_the_ending": 2, "outer_planes_before_relaxing": "Na, S₂ at 1.8 Å", "on_the_relaxed_bare_face": "each element's outermost atom lies at a depth of 0.0 Å for Na, 1.3 Å for S and 2.8 Å for Tm", "note": "The lattice lengths are the unstrained crystal's, and the bare levels the strained film's.", "hse06_gap_eV": 3.17, "r2scan_rvv10_gap_without_spin_orbit_coupling_eV": 2.67, "spin_orbit_coupling_included": true, "bare_ionisation_energy_eV": 3.82, "bare_electron_affinity_eV": 0.66}, "fit": "6 cells of NaTmS₂(0001) on 1 of In₆S₇(101), with [11-20] along [010], in 81.9 Å² and 176 atoms; the film is strained by +4.1% and −0.3% in the plane and −1.5% along its normal", "values": {"valence_offset_eV": -0.61, "conduction_offset_eV": 1.85, "work_of_separation_J_per_m2": 0.6, "shortest_distance_across_A": 2.47, "interface_dipole_eV": -1.97, "alignment": "straddling (type I), with the lower conduction edge in In₆S₇ and the higher valence edge in In₆S₇"}, "standard_errors": {}, "definitions": {"valence_offset_eV": "The film's valence edge less the substrate's.", "conduction_offset_eV": "The film's conduction edge less the substrate's.", "work_of_separation_J_per_m2": "The energy to part the interface into two relaxed slabs, with the film still strained.", "shortest_distance_across_A": "The shortest distance between an atom of the substrate and one of the film.", "interface_dipole_eV": "How far joining raises the film's levels against the substrate's, from where a common vacuum level puts them."}, "search": ["the learned potential PET-MAD, with D3's dispersion, relaxed 32 placings, and has a work of separation of 0.65 J/m² for this one", "In₆S₇ ends, before relaxing and in one cell of its face, in InS, S₂ at 1.0 Å, In₂ at 1.4 Å, In at 1.8 Å (the cut goes through a plane of In₂S₂, and leaves it partly filled, with InS)", "NaTmS₂(0001) is made neutral by a partly filled outer plane, and ends, before relaxing and in 2 cells of its face, in Na, S₂ at 1.8 Å", "the potential has no spin, and was given Y in place of Tm"], "other_endings": [], "bonding": "shortest distance across 2.47 Å (S–In, the film's atom first); contacts within 1.17 times their covalent radii and 0.7 Å of both atoms' shortest: S–In 1.2 per nm² at 2.47 Å, Na–S 3.7 per nm² at 2.90–2.94 Å, Na–In 1.2 per nm² at 3.59 Å", "structure": {"cell_A": [[3.886, 0.0, 0.0], [0.0, 21.082, 0.0], [0.0, 0.0, 64.0]], "symbols": "In S S S In In In S S In In S S S S In In S S In In In S S S In In S S S In In In S S In In S S S S In In S S In In In S S S In In S S S In In In S S In In S S S S In In S S In In In S S S In In S S S In In In S S In In S S S S In In S S In In In S S S In Na S S Tm Tm S S Na Na S S Tm Tm S S Na Na S S Tm Tm S S Na Na S S Tm Tm S S Na Na S S Tm Tm S S Na Na S S Tm Tm S S Na Na S S Tm Tm S S Na Na S S Tm Tm S S Na Na S S Tm Tm S S Na", "substrate_atoms": 104, "positions_from_the_learned_potential_A": [[3.01, 12.64, 8.18], [1.07, 14.09, 7.6], [2.38, 20.19, 7.81], [2.94, 7.62, 8.56], [2.95, 10.03, 9.01], [0.43, 19.17, 8.87], [0.89, 1.82, 9.21], [3.17, 16.93, 9.48], [0.99, 4.72, 10.02], [1.08, 15.17, 10.01], [0.99, 7.29, 10.27], [1.0, 9.97, 10.65], [3.01, 13.55, 10.68], [0.88, 19.56, 11.34], [2.9, 1.77, 11.6], [2.92, 4.44, 11.74], [2.84, 18.01, 11.93], [2.93, 7.06, 12.15], [1.17, 16.05, 12.51], [2.94, 10.32, 12.94], [2.91, 14.19, 13.2], [0.97, 1.66, 13.32], [0.97, 4.18, 13.53], [0.97, 12.52, 13.76], [2.91, 18.69, 14.47], [0.97, 20.32, 14.65], [2.91, 7.14, 14.73], [0.97, 8.77, 14.91], [2.91, 14.94, 15.62], [2.91, 2.19, 15.85], [2.91, 4.72, 16.07], [0.97, 13.27, 16.18], [0.97, 17.07, 16.56], [2.91, 11.41, 16.87], [0.97, 20.42, 17.26], [0.97, 9.48, 17.41], [0.97, 1.96, 17.62], [0.97, 4.58, 17.76], [2.91, 7.94, 18.07], [0.97, 14.03, 18.61], [2.91, 17.39, 18.91], [2.91, 20.0, 19.05], [2.91, 12.48, 19.26], [2.91, 1.55, 19.41], [0.97, 10.56, 19.81], [2.91, 4.9, 20.12], [2.91, 8.7, 20.49], [0.97, 17.25, 20.61], [0.97, 19.77, 20.82], [0.97, 7.02, 21.06], [2.91, 13.19, 21.76], [0.97, 14.83, 21.94], [2.91, 1.64, 22.03], [0.97, 3.28, 22.21], [2.91, 9.45, 22.91], [2.91, 17.78, 23.15], [2.91, 20.31, 23.36], [0.97, 7.78, 23.48], [0.97, 11.58, 23.85], [2.91, 5.91, 24.16], [0.97, 14.93, 24.56], [0.97, 3.99, 24.7], [0.97, 17.55, 24.92], [0.97, 20.17, 25.06], [2.91, 2.45, 25.36], [0.97, 8.54, 25.9], [2.91, 11.9, 26.2], [2.91, 14.51, 26.35], [2.91, 6.99, 26.56], [2.91, 17.14, 26.71], [0.97, 5.07, 27.1], [2.91, 20.49, 27.41], [2.91, 3.2, 27.79], [0.97, 11.76, 27.9], [0.97, 14.28, 28.12], [0.97, 1.53, 28.35], [2.91, 7.7, 29.05], [0.97, 9.34, 29.23], [2.91, 17.24, 29.32], [0.97, 18.87, 29.5], [2.91, 3.96, 30.2], [2.91, 12.29, 30.44], [2.91, 14.82, 30.65], [0.97, 2.29, 30.77], [1.0, 6.1, 31.11], [3.06, 0.36, 31.52], [1.0, 9.41, 31.84], [1.01, 19.6, 32.02], [0.99, 12.01, 32.25], [0.95, 14.69, 32.43], [2.93, 17.98, 32.54], [0.97, 2.99, 33.19], [2.96, 6.49, 33.49], [2.96, 9.12, 33.65], [2.89, 1.51, 33.9], [2.95, 11.7, 34.0], [1.41, 20.57, 34.66], [2.94, 14.76, 34.55], [2.58, 18.32, 35.0], [1.02, 6.37, 35.15], [1.02, 8.86, 35.44], [0.63, 17.08, 35.86], [3.01, 2.41, 36.28], [1.06, 4.01, 36.58], [1.07, 6.81, 56.4], [1.07, 9.06, 55.0], [3.01, 5.6, 55.06], [1.07, 4.35, 53.57], [3.01, 7.92, 53.47], [1.07, 6.67, 52.01], [3.01, 10.25, 52.02], [3.01, 5.53, 50.24], [1.07, 9.04, 50.24], [3.01, 7.89, 48.47], [1.07, 4.38, 48.47], [3.01, 3.19, 47.01], [1.07, 6.7, 47.01], [3.01, 5.51, 45.56], [1.07, 9.03, 45.56], [1.07, 4.36, 43.79], [3.01, 7.87, 43.79], [1.07, 6.71, 41.99], [3.01, 3.25, 42.04], [1.06, 9.01, 40.43], [3.01, 5.57, 40.47], [1.07, 4.25, 39.06], [3.0, 7.82, 38.97], [3.0, 10.0, 37.24], [1.07, 13.84, 56.4], [1.07, 16.09, 55.0], [3.01, 12.62, 55.06], [1.07, 11.38, 53.57], [3.01, 14.95, 53.47], [1.07, 13.7, 52.01], [3.01, 17.27, 52.02], [3.01, 12.56, 50.24], [1.07, 16.07, 50.24], [3.01, 14.92, 48.47], [1.07, 11.41, 48.47], [3.01, 10.21, 47.01], [1.07, 13.73, 47.01], [3.01, 12.54, 45.56], [1.07, 16.05, 45.56], [1.07, 11.39, 43.79], [3.01, 14.9, 43.79], [1.07, 13.72, 41.96], [3.01, 10.21, 41.96], [1.07, 16.11, 40.42], [3.01, 12.54, 40.47], [1.07, 11.36, 38.87], [3.01, 14.84, 38.95], [1.06, 13.87, 37.34], [1.07, 20.87, 56.4], [1.07, 2.03, 55.0], [3.01, 19.65, 55.06], [1.07, 18.41, 53.57], [3.01, 0.89, 53.47], [1.07, 20.73, 52.01], [3.01, 3.22, 52.02], [3.01, 19.58, 50.24], [1.07, 2.02, 50.24], [3.01, 0.86, 48.47], [1.07, 18.43, 48.47], [3.01, 17.24, 47.01], [1.07, 20.76, 47.01], [3.01, 19.57, 45.56], [1.07, 2.0, 45.56], [1.07, 18.41, 43.79], [3.01, 0.84, 43.79], [1.08, 20.75, 42.17], [3.01, 17.16, 42.04], [1.07, 1.93, 40.64], [3.02, 19.52, 40.63], [1.09, 18.48, 39.11], [3.01, 0.76, 39.2], [1.05, 20.89, 37.49]], "relaxed_positions_A": [[3.01, 12.64, 8.18], [1.07, 14.09, 7.6], [2.38, 20.19, 7.81], [2.94, 7.62, 8.56], [2.95, 10.03, 9.01], [0.43, 19.17, 8.87], [0.89, 1.82, 9.21], [3.17, 16.93, 9.48], [0.99, 4.72, 10.02], [1.08, 15.17, 10.01], [0.99, 7.29, 10.27], [1.0, 9.97, 10.65], [3.01, 13.55, 10.68], [0.88, 19.56, 11.34], [2.9, 1.77, 11.6], [2.92, 4.44, 11.74], [2.84, 18.01, 11.93], [2.93, 7.06, 12.15], [1.17, 16.05, 12.51], [2.94, 10.32, 12.94], [2.91, 14.19, 13.2], [0.97, 1.66, 13.32], [0.97, 4.18, 13.53], [0.97, 12.52, 13.76], [2.91, 18.69, 14.47], [0.97, 20.32, 14.65], [2.91, 7.14, 14.73], [0.97, 8.77, 14.91], [2.91, 14.94, 15.62], [2.91, 2.19, 15.85], [2.91, 4.72, 16.07], [0.97, 13.27, 16.18], [0.97, 17.07, 16.56], [2.91, 11.41, 16.87], [0.97, 20.42, 17.26], [0.97, 9.48, 17.41], [0.97, 1.96, 17.62], [0.97, 4.58, 17.76], [2.91, 7.94, 18.07], [0.97, 14.03, 18.61], [2.91, 17.39, 18.91], [2.91, 20.0, 19.05], [2.91, 12.48, 19.26], [2.91, 1.55, 19.41], [0.97, 10.56, 19.81], [2.91, 4.9, 20.12], [2.91, 8.7, 20.49], [0.97, 17.25, 20.61], [0.97, 19.77, 20.82], [0.97, 7.02, 21.06], [2.91, 13.19, 21.76], [0.97, 14.83, 21.94], [2.91, 1.64, 22.03], [0.97, 3.28, 22.21], [2.91, 9.45, 22.91], [2.91, 17.78, 23.15], [2.91, 20.31, 23.36], [0.97, 7.78, 23.48], [0.97, 11.58, 23.85], [2.91, 5.91, 24.16], [0.97, 14.93, 24.56], [0.97, 3.99, 24.7], [0.97, 17.55, 24.92], [0.97, 20.17, 25.06], [2.91, 2.45, 25.36], [0.97, 8.54, 25.9], [2.91, 11.9, 26.2], [2.91, 14.51, 26.35], [2.91, 6.99, 26.56], [2.91, 17.14, 26.71], [0.97, 5.07, 27.1], [2.91, 20.49, 27.41], [2.91, 3.2, 27.79], [0.97, 11.76, 27.9], [0.97, 14.28, 28.12], [0.97, 1.53, 28.35], [2.91, 7.7, 29.05], [0.97, 9.34, 29.23], [2.91, 17.24, 29.32], [0.97, 18.87, 29.5], [2.91, 3.96, 30.2], [2.91, 12.29, 30.44], [2.91, 14.82, 30.65], [0.97, 2.29, 30.77], [0.99, 6.13, 31.15], [3.08, 0.36, 31.54], [1.0, 9.4, 31.83], [1.0, 19.59, 32.03], [0.99, 11.99, 32.26], [0.95, 14.68, 32.43], [2.91, 17.99, 32.54], [0.99, 2.99, 33.18], [2.96, 6.49, 33.5], [2.95, 9.11, 33.67], [2.91, 1.53, 33.92], [2.94, 11.7, 34.0], [1.41, 20.58, 34.64], [2.98, 14.77, 34.56], [2.52, 18.32, 35.0], [1.02, 6.35, 35.17], [1.02, 8.86, 35.44], [0.57, 17.09, 35.87], [3.02, 2.41, 36.3], [1.07, 4.01, 36.65], [1.07, 6.8, 56.37], [1.07, 9.05, 54.97], [3.01, 5.58, 55.03], [1.07, 4.34, 53.54], [3.01, 7.91, 53.44], [1.07, 6.66, 51.98], [3.01, 10.24, 51.98], [3.01, 5.52, 50.21], [1.07, 9.03, 50.21], [3.01, 7.88, 48.44], [1.07, 4.37, 48.44], [3.02, 3.17, 46.98], [1.07, 6.69, 46.98], [3.01, 5.5, 45.52], [1.07, 9.01, 45.52], [1.07, 4.35, 43.75], [3.01, 7.86, 43.75], [1.07, 6.7, 41.94], [3.01, 3.24, 41.99], [1.07, 9.0, 40.43], [3.01, 5.58, 40.48], [1.07, 4.24, 39.12], [3.01, 7.81, 39.01], [2.99, 10.0, 37.3], [1.07, 13.83, 56.37], [1.07, 16.08, 54.97], [3.01, 12.61, 55.03], [1.07, 11.37, 53.54], [3.01, 14.94, 53.44], [1.07, 13.69, 51.98], [3.01, 17.26, 51.98], [3.01, 12.54, 50.21], [1.07, 16.06, 50.21], [3.01, 14.91, 48.44], [1.07, 11.39, 48.44], [3.02, 10.2, 46.98], [1.07, 13.72, 46.98], [3.01, 12.53, 45.52], [1.07, 16.04, 45.52], [1.07, 11.37, 43.75], [3.01, 14.89, 43.75], [1.07, 13.71, 41.91], [3.01, 10.21, 41.9], [1.07, 16.11, 40.42], [3.01, 12.54, 40.49], [1.06, 11.36, 38.91], [3.01, 14.84, 39.0], [1.07, 13.81, 37.44], [1.07, 20.85, 56.37], [1.07, 2.02, 54.97], [3.01, 19.64, 55.03], [1.07, 18.4, 53.54], [3.01, 0.88, 53.44], [1.07, 20.71, 51.98], [3.01, 3.21, 51.98], [3.01, 19.57, 50.21], [1.07, 2.0, 50.21], [3.01, 0.85, 48.44], [1.07, 18.42, 48.44], [3.02, 17.23, 46.98], [1.07, 20.74, 46.98], [3.01, 19.55, 45.52], [1.07, 1.99, 45.52], [1.07, 18.4, 43.75], [3.01, 0.83, 43.75], [1.08, 20.73, 42.11], [3.02, 17.16, 41.98], [1.07, 1.91, 40.65], [3.02, 19.52, 40.61], [1.09, 18.47, 39.14], [3.01, 0.76, 39.24], [1.05, 20.88, 37.55]], "largest_force_eV_per_A": 0.026}, "notes_on_the_results": {"warnings": ["In₆S₇'s bare levels, and so the dipole, are those of its partly filled plane, and may be far from a real surface's. So may the line-up, where the crystals hardly bond.", "NaTmS₂'s bare levels, and so the dipole, are those of its partly filled plane, and may be far from a real surface's. So may the line-up, where the crystals hardly bond.", "The joined cell has rearranged, moving an atom of Na in NaTmS₂ by 3.8 Å, and another search could end elsewhere."]}, "run_times": ["structure search with the learned potential PET-MAD and D3 (176 atoms): 323 s on 16 vCPUs (AMD EPYC).", "r²SCAN+rVV10 potentials and edges of a bulk crystal in our DFT code, 2 runs (4 to 26 atoms): 8 to 20 s each on 16 vCPUs (AMD EPYC, Intel Xeon).", "HSE06 band edges of a bulk crystal in our DFT code (26 atoms): 10 s on 60 vCPUs (AMD EPYC).", "HSE06 band edges of a bulk crystal in our DFT code (4 atoms): 19 s on 16 vCPUs (AMD EPYC).", "r²SCAN+rVV10 relaxation of a slab in our DFT code, 3 runs (72 to 176 atoms): 250 to 651 s each on 16 vCPUs (Intel Xeon).", "r²SCAN+rVV10 single point of a slab in our DFT code (176 atoms): 224 s on 60 vCPUs (Intel Xeon).", "r²SCAN+rVV10 single point of a slab in our DFT code, 2 runs (72 to 104 atoms): 69 to 389 s each on 16 vCPUs (Intel Xeon)."]}